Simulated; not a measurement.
{"series": "Ordered monolayers: R = biphenyl-4-yl; bare Co(0001); 4.76 molecules per nm²", "what_changes": "the head", "about": "These values are gathered from the members' own records, and the series may have further members that aren't given here. A pair of members is compared in the methods that have both. The methods disagree on it if two put it in opposite orders, each by more than any stated margin, and it's otherwise too close to tell if one is within that margin. Signs are counted likewise. A percentage is null where the mean size is within the margin. Agreement between methods doesn't show that they're right.", "quantities": [{"quantity": "the energy of the equation, per molecule, in eV", "methods_and_checks": ["Plane-wave PAW DFT in VASP 6.6.1, at 0 K with no vibrations. rev-vdW-DF2 relaxed the structures, and r²SCAN+rVV10, optB88-vdW and BEEF-vdW are single points on those. These calculations missed our marks against measured monolayers, as their changes of work function are off by 69 to 87%, mostly too negative, and their energies are unchecked. A second, harder search of 55 random layers found a packing over 0.1 eV lower for 3 of them, by up to 0.3 eV (16%). It moved their changes of work function, which depend strongly on the packing, by about 0.14 eV (12%) on average, and by up to 1.6 eV."], "members": [{"member": "R–COOH → RCOO* + ½ H₂", "rev-vdW-DF2": -1.72, "r²SCAN+rVV10": -1.82, "optB88-vdW": -2.1, "BEEF-vdW": -1.21}, {"member": "R–PO(OH)₂ → RPO₃H* + ½ H₂", "rev-vdW-DF2": -2.24, "r²SCAN+rVV10": -2.45, "optB88-vdW": -2.63, "BEEF-vdW": -1.43}, {"member": "R–SH → RS* + ½ H₂", "rev-vdW-DF2": -2.32, "r²SCAN+rVV10": -2.36, "optB88-vdW": -2.51, "BEEF-vdW": -1.63}], "agreement": {"margin": 0.1, "all methods": {"on_each_member's_sign": {"agree": 3, "disagree": 0}, "on_each_pair's_order": {"agree": 2, "disagree": 1}}, "r²SCAN+rVV10 against rev-vdW-DF2": {"on_each_member's_sign": {"agree": 3, "disagree": 0}, "on_each_pair's_order": {"agree": 2, "disagree": 0, "too_close_to_tell": 1}, "mean_difference": -0.117, "mean_absolute_difference_as_percent_of_the_mean_size": 5.6, "mean_absolute_difference_in_changes_between_members_as_percent_of_their_mean_size": 28.3}, "optB88-vdW against rev-vdW-DF2": {"on_each_member's_sign": {"agree": 3, "disagree": 0}, "on_each_pair's_order": {"agree": 2, "disagree": 0, "too_close_to_tell": 1}, "mean_difference": -0.32, "mean_absolute_difference_as_percent_of_the_mean_size": 15.3, "mean_absolute_difference_in_changes_between_members_as_percent_of_their_mean_size": 33.3}, "BEEF-vdW against rev-vdW-DF2": {"on_each_member's_sign": {"agree": 3, "disagree": 0}, "on_each_pair's_order": {"agree": 2, "disagree": 0, "too_close_to_tell": 1}, "mean_difference": 0.67, "mean_absolute_difference_as_percent_of_the_mean_size": 32.0, "mean_absolute_difference_in_changes_between_members_as_percent_of_their_mean_size": 50.0}}}, {"quantity": "the change of work function, in eV", "methods_and_checks": ["Plane-wave PAW DFT in VASP 6.6.1, at 0 K with no vibrations. rev-vdW-DF2 relaxed the structures, and r²SCAN+rVV10, optB88-vdW and BEEF-vdW are single points on those. These calculations missed our marks against measured monolayers, as their changes of work function are off by 69 to 87%, mostly too negative, and their energies are unchecked. A second, harder search of 55 random layers found a packing over 0.1 eV lower for 3 of them, by up to 0.3 eV (16%). It moved their changes of work function, which depend strongly on the packing, by about 0.14 eV (12%) on average, and by up to 1.6 eV."], "members": [{"member": "R–COOH → RCOO* + ½ H₂", "rev-vdW-DF2": -1.83, "r²SCAN+rVV10": -1.88, "optB88-vdW": -1.78, "BEEF-vdW": -1.66}, {"member": "R–PO(OH)₂ → RPO₃H* + ½ H₂", "rev-vdW-DF2": -2.63, "r²SCAN+rVV10": -2.67, "optB88-vdW": -2.57, "BEEF-vdW": -2.44}, {"member": "R–SH → RS* + ½ H₂", "rev-vdW-DF2": -1.84, "r²SCAN+rVV10": -1.89, "optB88-vdW": -1.77, "BEEF-vdW": -1.64}], "agreement": {"margin": 0.3, "all methods": {"on_each_member's_sign": {"agree": 3, "disagree": 0}, "on_each_pair's_order": {"agree": 2, "disagree": 0, "too_close_to_tell": 1}}, "r²SCAN+rVV10 against rev-vdW-DF2": {"on_each_member's_sign": {"agree": 3, "disagree": 0}, "on_each_pair's_order": {"agree": 2, "disagree": 0, "too_close_to_tell": 1}, "mean_difference": -0.0467, "mean_absolute_difference_as_percent_of_the_mean_size": 2.2, "mean_absolute_difference_in_changes_between_members_as_percent_of_their_mean_size": 1.2}, "optB88-vdW against rev-vdW-DF2": {"on_each_member's_sign": {"agree": 3, "disagree": 0}, "on_each_pair's_order": {"agree": 2, "disagree": 0, "too_close_to_tell": 1}, "mean_difference": 0.06, "mean_absolute_difference_as_percent_of_the_mean_size": 2.9, "mean_absolute_difference_in_changes_between_members_as_percent_of_their_mean_size": 2.5}, "BEEF-vdW against rev-vdW-DF2": {"on_each_member's_sign": {"agree": 3, "disagree": 0}, "on_each_pair's_order": {"agree": 2, "disagree": 0, "too_close_to_tell": 1}, "mean_difference": 0.187, "mean_absolute_difference_as_percent_of_the_mean_size": 8.9, "mean_absolute_difference_in_changes_between_members_as_percent_of_their_mean_size": 3.8}}}]}